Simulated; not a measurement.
{"material": "amorphous Ge₃₉Se₆₁", "family": "chalcogenide glasses", "design": {"Ge": 39, "As": 0, "Sb": 0, "Si": 0, "Ga": 0, "chalcogens": {"Se": 100}}, "nominal_atomic_percent": {"Ge": 39, "Se": 61.0}, "method": "One small cell of this glass, which a learned potential quenched from the melt. r²SCAN-D3 in the DFT code relaxed the atoms without spin, in a cell whose volume the potential had set, and HSE06 was run on the result. A gap lies between a cell's highest filled and lowest empty levels at Γ. The gap without tail states leaves about four orbitals per hundred atoms out of each band. The formation energy is from the elements' crystals, with no correction. The quench is many orders of magnitude faster than any real melt's, and the glass has no hydrogen or pores, so a deposited film may be denser or lighter. This composition may crystallise or unmix when it is really melted. In tests r²SCAN-D3 lowered the potential's resting cells by 20 to 75 meV/atom, so the potential's structures are approximate.", "check_against_measurements": "None of these values has been checked against measurements.", "atoms_in_the_cell": {"Ge": 31, "Se": 49}, "shows_crystalline_order": false, "formation_energy_ev_per_atom": -0.171, "r2scan_gap_ev": 0.556, "r2scan_gap_without_tail_states_ev": 1.419, "hse06_gap_ev": 0.958, "hse06_gap_without_tail_states_ev": 1.857, "relaxation": {"converged": true, "steps": 19, "energy_change_ev": -2.661, "largest_force_left_ev_per_angstrom": 0.036}, "structure_from_the_learned_potential": {"cubic_cell_side_angstrom": 13.275, "positions_angstrom": {"Ge": [[8.66, 0.117, 9.817], [0.748, 5.315, 9.636], [1.06, 10.628, 4.322], [12.366, 3.913, 4.707], [8.073, 11.861, 3.067], [5.916, 2.643, 4.674], [8.115, 7.205, 8.163], [9.639, 1.991, 3.468], [0.488, 11.267, 1.268], [12.161, 11.917, 11.262], [8.625, 3.893, 8.431], [4.7, 9.948, 4.999], [12.668, 1.645, 12.647], [12.98, 8.499, 8.363], [11.213, 4.755, 1.571], [3.071, 11.701, 11.96], [5.732, 8.077, 10.439], [2.033, 1.457, 4.697], [5.816, 12.707, 6.028], [2.705, 1.967, 11.143], [5.224, 4.869, 2.664], [6.668, 8.565, 2.381], [11.436, 5.986, 11.734], [11.361, 5.664, 6.458], [8.354, 12.873, 6.413], [9.413, 9.495, 10.345], [4.68, 6.956, 0.411], [6.256, 2.165, 10.05], [0.211, 2.337, 7.726], [6.154, 10.835, 12.738], [12.967, 11.71, 6.252]], "Se": [[0.588, 10.685, 8.293], [5.549, 2.535, 2.329], [11.813, 1.542, 4.262], [8.866, 5.813, 6.331], [11.863, 4.71, 8.69], [4.358, 1.457, 6.049], [8.587, 5.813, 10.015], [1.691, 7.154, 8.504], [9.533, 11.493, 4.884], [0.637, 5.756, 11.929], [10.131, 0.094, 7.988], [2.183, 3.356, 9.184], [11.944, 8.009, 6.281], [4.865, 2.615, 11.905], [8.72, 0.526, 1.813], [6.492, 8.385, 4.744], [5.754, 7.448, 8.143], [8.539, 2.256, 10.887], [8.835, 9.494, 8.063], [4.692, 9.277, 1.129], [4.539, 12.641, 0.211], [4.713, 10.934, 7.138], [12.034, 12.802, 0.498], [1.578, 2.261, 13.22], [6.118, 3.725, 8.317], [12.744, 9.732, 2.749], [12.164, 0.984, 10.446], [2.637, 8.827, 4.666], [0.033, 4.703, 2.624], [6.338, 13.17, 9.285], [10.899, 3.236, 13.027], [11.659, 8.499, 10.509], [5.626, 11.977, 3.639], [4.297, 6.463, 11.417], [9.379, 4.321, 3.052], [5.493, 4.955, 5.009], [2.463, 13.101, 10.156], [2.091, 12.198, 2.757], [9.469, 11.724, 11.413], [10.918, 6.913, 0.694], [1.418, 10.128, 12.665], [1.42, 0.166, 6.733], [4.701, 10.287, 10.674], [3.206, 5.65, 1.728], [7.777, 8.341, 11.757], [8.166, 1.971, 5.449], [8.52, 9.921, 1.707], [1.268, 3.693, 5.844], [6.869, 6.256, 1.39]]}}, "structure_relaxed_by_dft": {"cubic_cell_side_angstrom": 13.275, "positions_angstrom": {"Ge": [[8.695, 0.078, 9.814], [0.743, 5.28, 9.489], [1.181, 10.698, 4.351], [11.915, 3.716, 4.772], [8.163, 11.547, 3.232], [5.864, 2.622, 4.57], [7.957, 7.235, 8.443], [9.457, 1.759, 3.469], [0.784, 11.471, 1.293], [12.103, 11.888, 11.384], [8.818, 4.049, 8.101], [4.79, 10.023, 4.966], [12.848, 1.622, 12.598], [13.216, 8.665, 8.671], [11.16, 4.621, 1.473], [3.407, 11.989, 11.82], [5.36, 8.094, 10.628], [1.81, 1.684, 4.545], [5.999, 12.82, 6.449], [2.832, 2.179, 10.961], [5.094, 4.902, 2.68], [6.585, 8.524, 2.334], [11.416, 5.957, 11.487], [11.424, 6.193, 6.375], [8.381, 11.564, 6.87], [9.586, 9.238, 11.048], [4.319, 7.123, 0.489], [6.386, 2.318, 9.775], [0.065, 2.216, 7.602], [6.362, 10.824, 12.717], [13.041, 11.63, 6.426]], "Se": [[0.884, 10.809, 8.52], [5.495, 2.634, 2.194], [11.582, 1.165, 4.234], [8.754, 6.181, 6.462], [11.893, 4.867, 8.527], [4.197, 1.415, 5.712], [8.607, 5.68, 10.046], [1.81, 7.14, 8.481], [9.751, 11.18, 4.916], [0.587, 5.263, 11.786], [10.02, 13.045, 7.892], [2.142, 3.327, 8.905], [11.835, 8.598, 6.794], [4.96, 3.035, 11.558], [8.59, 0.18, 1.864], [6.454, 8.305, 4.679], [5.557, 7.427, 8.377], [8.585, 2.294, 10.711], [8.752, 9.476, 8.743], [4.638, 9.42, 1.208], [4.854, 12.897, 0.044], [4.532, 10.926, 7.072], [12.211, 12.91, 0.622], [1.824, 2.112, 13.136], [6.272, 3.696, 7.932], [12.985, 9.829, 2.559], [12.349, 0.923, 10.426], [2.851, 8.905, 4.318], [13.094, 4.494, 2.744], [6.314, 13.219, 9.308], [10.986, 3.003, 12.975], [12.177, 8.481, 10.822], [5.815, 11.914, 3.703], [3.511, 6.939, 11.593], [9.214, 4.038, 2.76], [5.463, 4.947, 4.981], [2.825, 0.053, 9.938], [2.282, 12.351, 2.841], [9.35, 11.835, 11.568], [10.798, 6.744, 0.59], [1.651, 10.544, 12.51], [1.451, 0.245, 6.608], [4.937, 10.492, 10.585], [3.021, 5.757, 1.889], [7.249, 8.092, 11.965], [8.004, 1.892, 5.373], [8.511, 9.706, 1.689], [0.975, 3.743, 5.829], [6.578, 6.298, 1.21]]}}, "run_times": ["a learned potential's quench at 0.5 K/ps in LAMMPS, 4 melts to a run, 4 runs (400 atoms): 5,039 to 5,072 s each on 4 vCPUs (AMD EPYC).", "a learned potential's quench of 6 small cells in LAMMPS (80 atoms): 164 s on 4 vCPUs (AMD EPYC).", "r²SCAN-D3 relaxation, 6 runs (79 to 80 atoms): 274 to 833 s each on 16 vCPUs (Intel Xeon).", "r²SCAN-D3 single point, 6 runs (79 to 80 atoms): 37 to 60 s each on 16 vCPUs (Intel Xeon).", "HSE06 single point, 6 runs (79 to 80 atoms): 274 to 639 s each on 16 vCPUs (Intel Xeon)."]}